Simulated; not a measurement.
{"series": "Ordered monolayers: R = octyl; bare Ni(111); 4.81 molecules per nm²", "what_changes": "the head", "about": "These values are gathered from the members' own records, and the series may have further members that aren't given here. A pair of members is compared in the methods that have both. The methods disagree on it if two put it in opposite orders, each by more than any stated margin, and it's otherwise too close to tell if one is within that margin. Signs are counted likewise. A percentage is null where the mean size is within the margin. Agreement between methods doesn't show that they're right.", "quantities": [{"quantity": "the energy of the equation, per molecule, in eV", "methods_and_checks": ["Plane-wave PAW DFT in VASP 6.6.1, at 0 K with no vibrations. rev-vdW-DF2 relaxed the structures, and r²SCAN+rVV10, optB88-vdW and BEEF-vdW are single points on those. These calculations missed our marks against measured monolayers, as their changes of work function are off by 69 to 87%, mostly too negative, and their energies are unchecked. A second, harder search of 55 random layers found a packing over 0.1 eV lower for 3 of them, by up to 0.3 eV (16%). It moved their changes of work function, which depend strongly on the packing, by about 0.14 eV (12%) on average, and by up to 1.6 eV."], "members": [{"member": "R–COOH → RCOO* + ½ H₂", "rev-vdW-DF2": -1.47, "r²SCAN+rVV10": -1.77, "optB88-vdW": -1.87, "BEEF-vdW": -1.16}, {"member": "R–C≡CH → RCC* + ½ H₂", "rev-vdW-DF2": -2.47, "r²SCAN+rVV10": -2.6, "optB88-vdW": -2.54, "BEEF-vdW": -1.74}, {"member": "R–NH₂ → RNH₂*", "rev-vdW-DF2": -1.43, "r²SCAN+rVV10": -1.51, "optB88-vdW": -1.71, "BEEF-vdW": -0.95}, {"member": "R–OH → RO* + ½ H₂", "rev-vdW-DF2": -1.17, "r²SCAN+rVV10": -1.54, "optB88-vdW": -1.49, "BEEF-vdW": -0.74}, {"member": "R–PO(OH)₂ → RPO₃* + H₂", "rev-vdW-DF2": -1.3, "r²SCAN+rVV10": -1.94, "optB88-vdW": -1.71, "BEEF-vdW": -0.6}, {"member": "R–PO(OH)₂ → RPO₃H* + ½ H₂", "rev-vdW-DF2": -2.08, "r²SCAN+rVV10": -2.46, "optB88-vdW": -2.49, "BEEF-vdW": -1.59}, {"member": "R–SH → RS* + ½ H₂", "rev-vdW-DF2": -2.24, "r²SCAN+rVV10": -2.38, "optB88-vdW": -2.46, "BEEF-vdW": -1.64}, {"member": "R–SO₃H → RSO₃* + ½ H₂", "rev-vdW-DF2": -1.64, "r²SCAN+rVV10": -2.08, "optB88-vdW": -2.09, "BEEF-vdW": -1.07}], "agreement": {"margin": 0.1, "all methods": {"on_each_member's_sign": {"agree": 8, "disagree": 0}, "on_each_pair's_order": {"agree": 19, "disagree": 3, "too_close_to_tell": 6}}, "r²SCAN+rVV10 against rev-vdW-DF2": {"on_each_member's_sign": {"agree": 8, "disagree": 0}, "on_each_pair's_order": {"agree": 23, "disagree": 2, "too_close_to_tell": 3}, "mean_difference": -0.31, "mean_absolute_difference_as_percent_of_the_mean_size": 18.0, "mean_absolute_difference_in_changes_between_members_as_percent_of_their_mean_size": 39.3}, "optB88-vdW against rev-vdW-DF2": {"on_each_member's_sign": {"agree": 8, "disagree": 0}, "on_each_pair's_order": {"agree": 23, "disagree": 0, "too_close_to_tell": 5}, "mean_difference": -0.32, "mean_absolute_difference_as_percent_of_the_mean_size": 18.6, "mean_absolute_difference_in_changes_between_members_as_percent_of_their_mean_size": 25.6}, "BEEF-vdW against rev-vdW-DF2": {"on_each_member's_sign": {"agree": 8, "disagree": 0}, "on_each_pair's_order": {"agree": 23, "disagree": 1, "too_close_to_tell": 4}, "mean_difference": 0.539, "mean_absolute_difference_as_percent_of_the_mean_size": 31.2, "mean_absolute_difference_in_changes_between_members_as_percent_of_their_mean_size": 29.7}}}, {"quantity": "the change of work function, in eV", "methods_and_checks": ["Plane-wave PAW DFT in VASP 6.6.1, at 0 K with no vibrations. rev-vdW-DF2 relaxed the structures, and r²SCAN+rVV10, optB88-vdW and BEEF-vdW are single points on those. These calculations missed our marks against measured monolayers, as their changes of work function are off by 69 to 87%, mostly too negative, and their energies are unchecked. A second, harder search of 55 random layers found a packing over 0.1 eV lower for 3 of them, by up to 0.3 eV (16%). It moved their changes of work function, which depend strongly on the packing, by about 0.14 eV (12%) on average, and by up to 1.6 eV."], "members": [{"member": "R–COOH → RCOO* + ½ H₂", "rev-vdW-DF2": -1.54, "r²SCAN+rVV10": -1.4, "optB88-vdW": -1.45, "BEEF-vdW": -1.34}, {"member": "R–C≡CH → RCC* + ½ H₂", "rev-vdW-DF2": -1.51, "r²SCAN+rVV10": -1.27, "optB88-vdW": -1.45, "BEEF-vdW": -1.31}, {"member": "R–NH₂ → RNH₂*", "rev-vdW-DF2": -3.14, "r²SCAN+rVV10": -3.02, "optB88-vdW": -3.1, "BEEF-vdW": -3.06}, {"member": "R–OH → RO* + ½ H₂", "rev-vdW-DF2": -2.17, "r²SCAN+rVV10": -1.86, "optB88-vdW": -2.11, "BEEF-vdW": -1.99}, {"member": "R–PO(OH)₂ → RPO₃* + H₂", "rev-vdW-DF2": -1.24, "r²SCAN+rVV10": -0.97, "optB88-vdW": -1.14, "BEEF-vdW": -0.98}, {"member": "R–PO(OH)₂ → RPO₃H* + ½ H₂", "rev-vdW-DF2": -1.26, "r²SCAN+rVV10": -1.16, "optB88-vdW": -1.21, "BEEF-vdW": -1.07}, {"member": "R–SH → RS* + ½ H₂", "rev-vdW-DF2": -2.04, "r²SCAN+rVV10": -1.89, "optB88-vdW": -1.99, "BEEF-vdW": -1.85}, {"member": "R–SO₃H → RSO₃* + ½ H₂", "rev-vdW-DF2": -0.65, "r²SCAN+rVV10": -0.51, "optB88-vdW": -0.59, "BEEF-vdW": -0.45}], "agreement": {"margin": 0.3, "all methods": {"on_each_member's_sign": {"agree": 8, "disagree": 0}, "on_each_pair's_order": {"agree": 21, "disagree": 0, "too_close_to_tell": 7}}, "r²SCAN+rVV10 against rev-vdW-DF2": {"on_each_member's_sign": {"agree": 8, "disagree": 0}, "on_each_pair's_order": {"agree": 21, "disagree": 0, "too_close_to_tell": 7}, "mean_difference": 0.184, "mean_absolute_difference_as_percent_of_the_mean_size": 10.8, "mean_absolute_difference_in_changes_between_members_as_percent_of_their_mean_size": 10.3}, "optB88-vdW against rev-vdW-DF2": {"on_each_member's_sign": {"agree": 8, "disagree": 0}, "on_each_pair's_order": {"agree": 21, "disagree": 0, "too_close_to_tell": 7}, "mean_difference": 0.0638, "mean_absolute_difference_as_percent_of_the_mean_size": 3.8, "mean_absolute_difference_in_changes_between_members_as_percent_of_their_mean_size": 2.7}, "BEEF-vdW against rev-vdW-DF2": {"on_each_member's_sign": {"agree": 8, "disagree": 0}, "on_each_pair's_order": {"agree": 21, "disagree": 0, "too_close_to_tell": 7}, "mean_difference": 0.187, "mean_absolute_difference_as_percent_of_the_mean_size": 11.1, "mean_absolute_difference_in_changes_between_members_as_percent_of_their_mean_size": 5.7}}}]}